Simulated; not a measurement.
{"film": "amorphous In–Zn oxide (In:Zn = 1:2)", "defect": "an oxygen vacancy", "series": "Oxygen vacancies in amorphous In–Zn oxide (In:Zn = 1:2), from site to site", "method": "Plane-wave PAW DFT in our DFT code, at the one k-point (¼, ¼, ¼) and at the film's own fixed lattice. r²SCAN found the structures, with the middle of a smooth cutoff at 330 eV in the searches and then at 540 eV. HSE06, DD-PBE0 and HISS are single points at those structures, at 510 eV. DD-PBE0 has 1/ε∞ = 0.249 of exact exchange, by the film's calculated ε∞, and HISS is a double range-separated hybrid. An even number of electrons was relaxed without spin, and then tested for a lower magnetic state in r²SCAN, but in the hybrids only at saddles with a narrow gap. \"HSE06, relaxed\" is no single point, but has each structure converged again in HSE06. At each charge DFT relaxed starting structures about the site, and for a full shell that stayed there a learned potential proposed more. The lowest form at the site was taken, which needn't be the lowest in the cell. Where hops were searched, it then settled, step by step, into any lower minimum that it reaches with its electrons kept, either over less than 0.2 eV or, if that minimum is no hop away, by a way no higher than its lowest hop. Values are for the settled form unless they say otherwise. A vacancy lies at that O site of the perfect film which is left over when all O are matched to those by the least movement, so it can move while trapped electrons stay on some of the same metals. An ionised one often settles at another site, and its main level then includes that move. Annealing, which wasn't done, would let an ionised one find lower sites and the glass close up further about it, and so raise its levels. A hop moves an O or H by over 1.5 Å to another site, or changes what an H is bonded to. It keeps any trapped electrons at every minimum and saddle on its way, and in r²SCAN has a barrier back of at least 0.15 eV. Its barrier is r²SCAN's highest saddle over the start, with no zero-point energy or correction for images. Where it has several, those within 0.1 eV of that one were tested too, and some lower ones, as where its prefactor is large. Its rate adds the waiting time over any of them that lengthens the wait by a quarter or more in some method. An untested one may still be the slowest. A rate is along that one way, and counts no time in any minimum but the start. A hop's end may fall further. A single hop may be undone, so these aren't the activation energies of diffusion. Climbing-image nudged elastic bands (NEBs) ran towards the likeliest neighbouring minima. A saddle was sought at each hump, and any that converged was relaxed down both sides, until saddles, or NEBs with no hump, joined the two ends, or a few rounds had run. The lowest hops found are given, with each sort of end in turn. Rates are from harmonic transition-state theory with quantum modes and no thermal expansion, times Skodje and Truhlar's tunnelling factor for a parabolic barrier. A prefactor is one saddle's rate divided by exp(−barrier/kT), so it includes the zero-point energy, which the barrier leaves out. Every method's rate has r²SCAN's prefactor, in which any other mode within 15 cm⁻¹ of zero counts as 15. The modes are the whole cell's, at the lower cutoff. Structures and charges are r²SCAN's. In, Ga and Zn count as bonded to O within 2.65, 2.35 and 2.5 Å, and to H within 2.45, 2.2 and 2.25. A bond to O is broken or made if it passes that by 0.15 Å on both sides. Coordinates are in Å from the O, the vacant site, the H or the middle of two H.", "film's_making": "The film is modelled by 7 cubic, periodic and stoichiometric cells of 156 atoms, with no surface and no hydrogen of their own. A learned potential cooled each from a melt, at 10 K/ps from 1,900 to 700 K, at no pressure. 1 more of this film's cells was dropped for beginning to crystallise. r²SCAN relaxed the cells to zero pressure, though a cube keeps a shear stress of about 1 GPa, and aged them: it put a vacancy (neutral, and +2) or a proton at each O, or a hydride beside each metal atom, relaxed, undid that and relaxed again, and kept any form that was over 0.04 eV lower with no O–O or metal–metal bond. A wider search can still find lower ones. A sputtered or ALD film isn't made so, and its structure may differ.", "known_errors": "At 34 sites r²SCAN's search was repeated with twice the effort and another seed. Of their 50 lowest barriers, 37 stayed within 0.05 eV. The rest moved by a median of 24%, and three several-fold, mostly as the defect began in another form. At the full cutoff and with opposite finite differences, 12 hops' r²SCAN prefactors moved by 0.08 of a decade (root mean square; 20%), but the harmonic approximation itself wasn't tested. Converged again in cells eight times as large, in r²SCAN at the lower cutoff, 61 barriers moved by 0.10 eV (root mean square; 12% of their mean), and most where the defect rearranges the film widely. Nine more had saddles whose filled level lay over r²SCAN's conduction edge or within 0.3 eV of it, and at least four of those ionised. Even with their electrons kept at the defect, the nine fell by 25% on average (17% in HSE06 at those structures), and two by over 75%. At the same structures, 31 r²SCAN barriers differed in VASP by 0.05 eV (root mean square; 6%). Against the RPA at the same structures, 36 barriers of defects with H were on average 12% lower in r²SCAN, and 7 to 8% in HSE06 and DD-PBE0, while HISS's scattered by 12%. For 24 of bare vacancies, the root mean square difference was 5% in HSE06 and DD-PBE0, 10% in r²SCAN and 14% in HISS. ", "lab_check": "We found no measured barrier or rate that is known to be this defect's, so these values are unchecked. Models of films' anneals and transistors' drift that were built on like calculations have missed their tests against measurements.", "cell": {"atoms": "In24 Zn48 O84", "side_Å": 12.48, "film's_density_g/cm³": 6.17}, "site": "cell 4, site 102 (Zn5), an O that was chosen at random, apart from its cell's others", "charges": [{"charge": "+2", "start": {"vacant_O_site_in_the_perfect_film,_which_isn't_the_chosen_one": {"its_metals_(and_how_many_O_each_has)": "Zn at 2.00 Å (4 O), Zn at 2.00 Å (4 O), Zn at 2.04 Å (4 O), In at 2.17 Å (6 O)", "Bader_charge_e": -1.29, "electron's_potential_energy_over_the_mean_at_O_eV": 0.15}}, "search": "19 relaxations at neighbouring places, 58 NEBs and 49 saddles, after pooling with another search in this cell", "hops": [{"hop": "the vacancy moves", "saddles_on_the_way": 4, "film's_change": {"furthest_move": "O by 2.88 Å", "move_over_0.5_Å": "4 O and 3 Zn", "bonds_broken": "1 In–O and 7 Zn–O", "bonds_made": "3 In–O and 4 Zn–O"}, "saddle": {"its_unstable_mode_moves_most": "O", "moving_O's_metals": "Zn at 1.88 Å (4 O), Zn at 1.90 Å (4 O), Zn at 1.94 Å (5 O)", "atoms_within_3.5_Å_of_the_moving_O_xyz": "O 0.00 0.00 0.00; Zn -1.66 -0.58 -0.66; Zn -0.03 1.54 -1.12; Zn 1.04 -0.92 1.36; O -0.24 -2.50 1.17; O -2.04 1.31 -1.44; Zn 2.60 -0.19 -1.32; O 1.75 1.33 -2.00; O 0.84 0.57 2.82; O 0.63 2.96 0.08; O 2.83 -1.06 0.40; Zn -1.95 -1.67 1.81; O -3.14 -0.37 0.79; In 0.18 2.52 2.11; O -1.94 -2.29 -1.39; Zn -3.05 1.46 0.31", "imaginary_wavenumber_cm⁻¹": 95}, "end": {"metals_about_the_emptied_site": "InZn3"}, "end_over_the_start_eV": {"r²SCAN": 0.33, "HSE06": 0.42, "DD-PBE0": 0.41, "HISS": 0.37, "HSE06, relaxed": 0.41}, "barrier_eV": {"r²SCAN": 0.67, "HSE06": 0.77, "DD-PBE0": 0.76, "HISS": 0.78, "HSE06, relaxed": 0.76}, "barrier's_range_across_methods": {"eV": 0.11, "percent_of_their_mean": 15}, "zero-point_change_eV": -0.01, "rates": {"100 °C": {"prefactor_THz": 32.0, "log10_of_the_rate_per_second": {"r²SCAN": 4.5, "HSE06": 3.1, "DD-PBE0": 3.2, "HISS": 3.0, "HSE06, relaxed": 3.2}, "range_in_decades": 1.5}, "250 °C": {"prefactor_THz": 34.0, "log10_of_the_rate_per_second": {"r²SCAN": 7.1, "HSE06": 6.1, "DD-PBE0": 6.2, "HISS": 6.0, "HSE06, relaxed": 6.2}, "range_in_decades": 1.1}, "400 °C": {"prefactor_THz": 34.0, "log10_of_the_rate_per_second": {"r²SCAN": 8.6, "HSE06": 7.8, "DD-PBE0": 7.8, "HISS": 7.7, "HSE06, relaxed": 7.8}, "range_in_decades": 0.8}}}, {"hop": "the vacancy moves", "saddles_on_the_way": 2, "film's_change": {"furthest_move": "O by 2.06 Å", "move_over_0.5_Å": "8 O, 5 Zn and 2 In", "bonds_broken": "2 In–O and 8 Zn–O", "bonds_made": "4 In–O and 7 Zn–O"}, "saddle": {"its_unstable_mode_moves_most": "O", "moving_O's_metals": "Zn at 1.84 Å (3 O), Zn at 1.88 Å (4 O), Zn at 1.91 Å (4 O)", "atoms_within_3.5_Å_of_the_moving_O_xyz": "O 0.00 0.00 0.00; Zn 0.00 -1.76 -0.54; Zn 1.35 0.71 -1.10; Zn -1.80 0.26 0.59; O -2.08 -1.62 1.02; O 2.13 1.88 0.34; O -1.89 1.99 1.47; In 1.52 1.44 2.34; O 1.71 -2.35 -1.19; O 0.79 0.95 -3.03; Zn -0.70 -2.61 2.07; O -3.08 1.23 -0.91", "imaginary_wavenumber_cm⁻¹": 54}, "end": {"metals_about_the_emptied_site": "Zn5"}, "end_over_the_start_eV": {"r²SCAN": 0.54, "HSE06": 0.57, "DD-PBE0": 0.57, "HISS": 0.45, "HSE06, relaxed": 0.56}, "barrier_eV": {"r²SCAN": 0.79, "HSE06": 0.87, "DD-PBE0": 0.87, "HISS": 0.84, "HSE06, relaxed": 0.84}, "barrier's_range_across_methods": {"eV": 0.08, "percent_of_their_mean": 9}, "zero-point_change_eV": 0.01, "rates": {"100 °C": {"prefactor_THz": 23.0, "log10_of_the_rate_per_second": {"r²SCAN": 2.7, "HSE06": 1.6, "DD-PBE0": 1.7, "HISS": 2.1, "HSE06, relaxed": 2.1}, "range_in_decades": 1.0}, "250 °C": {"prefactor_THz": 27.0, "log10_of_the_rate_per_second": {"r²SCAN": 5.8, "HSE06": 5.1, "DD-PBE0": 5.1, "HISS": 5.4, "HSE06, relaxed": 5.4}, "range_in_decades": 0.7}, "400 °C": {"prefactor_THz": 29.0, "log10_of_the_rate_per_second": {"r²SCAN": 7.5, "HSE06": 7.0, "DD-PBE0": 7.0, "HISS": 7.2, "HSE06, relaxed": 7.2}, "range_in_decades": 0.6}}}, {"hop": "the vacancy moves", "saddles_on_the_way": 5, "at_the_highest": "a rearrangement on the way", "film's_change": {"furthest_move": "O by 2.33 Å", "move_over_0.5_Å": "7 O and 6 Zn", "bonds_broken": "8 Zn–O", "bonds_made": "2 In–O and 5 Zn–O"}, "saddle": {"its_unstable_mode_moves_most": "O", "moving_O's_metals": "Zn at 1.86 Å (5 O), Zn at 1.88 Å (4 O), In at 2.16 Å (6 O)", "atoms_within_3.5_Å_of_the_moving_O_xyz": "O 0.00 0.00 0.00; Zn -1.81 -0.32 -0.28; Zn 0.67 1.74 -0.27; In 1.91 -1.00 0.03; Zn 0.29 0.57 2.44; O 2.41 1.05 -0.71; Zn 0.14 -1.27 -2.50; O 0.75 -2.74 -0.08; Zn -0.69 -2.62 1.17; O 2.10 -0.22 2.07; O 0.92 2.28 1.65; O -0.54 -1.26 2.64; O -2.44 1.42 -1.17; O -1.74 -1.04 -2.31; O -2.44 -2.18 0.16; O 2.06 -1.37 -2.35; O -3.10 0.11 1.56", "imaginary_wavenumber_cm⁻¹": 117}, "end": {"metals_about_the_emptied_site": "Zn4"}, "end_over_the_start_eV": {"r²SCAN": 0.79, "HSE06": 0.97, "DD-PBE0": 0.96, "HISS": 1.12, "HSE06, relaxed": 0.97}, "barrier_eV": {"r²SCAN": 0.95, "HSE06": 1.0, "DD-PBE0": 0.99, "HISS": 0.99, "HSE06, relaxed": 1.0}, "barrier's_range_across_methods": {"eV": 0.05, "percent_of_their_mean": 5}, "zero-point_change_eV": 0.0, "other_saddles_that_slow_it": [{"over_r²SCAN's_highest_eV": {"r²SCAN": -0.05, "HSE06": -0.05, "DD-PBE0": -0.05, "HISS": -0.03}, "imaginary_wavenumber_cm⁻¹": 58, "zero-point_change_eV": 0.0, "prefactor_THz": {"100 °C": 3.8, "250 °C": 4.2, "400 °C": 4.4}}, {"over_r²SCAN's_highest_eV": {"r²SCAN": -0.08, "HSE06": 0.0, "DD-PBE0": 0.0, "HISS": 0.13}, "imaginary_wavenumber_cm⁻¹": 92, "zero-point_change_eV": -0.03, "prefactor_THz": {"100 °C": 27.0, "250 °C": 26.0, "400 °C": 25.0}}], "rates": {"100 °C": {"prefactor_THz": 4.9, "log10_of_the_rate_per_second": {"r²SCAN": -0.2, "HSE06": -0.9, "DD-PBE0": -0.9, "HISS": -1.7, "HSE06, relaxed": -1.0}, "range_in_decades": 1.5}, "250 °C": {"prefactor_THz": 5.5, "log10_of_the_rate_per_second": {"r²SCAN": 3.4, "HSE06": 2.9, "DD-PBE0": 2.9, "HISS": 2.5, "HSE06, relaxed": 2.9}, "range_in_decades": 0.9}, "400 °C": {"prefactor_THz": 5.7, "log10_of_the_rate_per_second": {"r²SCAN": 5.5, "HSE06": 5.0, "DD-PBE0": 5.1, "HISS": 4.8, "HSE06, relaxed": 5.0}, "range_in_decades": 0.7}}, "notes": ["In HSE06, DD-PBE0, HISS and relaxed HSE06 there is little or no barrier back, so the end wouldn't last.", "Its rates count the other saddles given too, while the barrier and the prefactor beside them are those of r²SCAN's highest alone. A height over it is from single points at both saddles, as the search left them, with spin tested only at a narrow gap. Relaxed HSE06 takes HSE06's."]}, {"hop": "the vacancy moves", "saddles_on_the_way": 3, "film's_change": {"furthest_move": "O by 2.22 Å", "move_over_0.5_Å": "3 O and 6 Zn", "bonds_broken": "7 Zn–O", "bonds_made": "2 In–O and 5 Zn–O"}, "saddle": {"its_unstable_mode_moves_most": "O", "moving_O's_metals": "Zn at 1.94 Å (4 O), In at 2.06 Å (5 O)", "atoms_within_3.5_Å_of_the_moving_O_xyz": "O 0.00 0.00 0.00; Zn 0.97 -1.27 -1.10; In 0.30 2.02 0.21; Zn -2.28 0.74 -1.11; Zn -1.71 -2.23 0.04; Zn -0.55 -0.89 2.68; O -2.14 -1.12 1.70; O -0.02 -2.96 -0.68; O 0.79 2.27 -1.92; O -1.39 2.21 1.68; O -2.86 -1.07 -1.07; Zn 0.22 0.81 -3.16; O 0.26 -1.25 -3.05; Zn 2.69 -1.12 1.90; Zn -1.68 -1.27 -2.78", "imaginary_wavenumber_cm⁻¹": 139}, "end": {"metals_about_the_emptied_site": "InZn3"}, "end_over_the_start_eV": {"r²SCAN": 1.23, "HSE06": 1.38, "DD-PBE0": 1.37, "HISS": 1.47, "HSE06, relaxed": 1.37}, "barrier_eV": {"r²SCAN": 1.46, "HSE06": 1.59, "DD-PBE0": 1.59, "HISS": 1.75, "HSE06, relaxed": 1.6}, "barrier's_range_across_methods": {"eV": 0.28, "percent_of_their_mean": 18}, "zero-point_change_eV": -0.05, "rates": {"100 °C": {"prefactor_THz": 590.0, "log10_of_the_rate_per_second": {"r²SCAN": -5.0, "HSE06": -6.8, "DD-PBE0": -6.7, "HISS": -8.8, "HSE06, relaxed": -6.8}, "range_in_decades": 3.8}, "250 °C": {"prefactor_THz": 530.0, "log10_of_the_rate_per_second": {"r²SCAN": 0.6, "HSE06": -0.6, "DD-PBE0": -0.6, "HISS": -2.1, "HSE06, relaxed": -0.7}, "range_in_decades": 2.7}, "400 °C": {"prefactor_THz": 510.0, "log10_of_the_rate_per_second": {"r²SCAN": 3.8, "HSE06": 2.8, "DD-PBE0": 2.8, "HISS": 1.6, "HSE06, relaxed": 2.7}, "range_in_decades": 2.1}}}]}, {"charge": "0", "start": {"vacant_O_site_in_the_perfect_film": {"its_metals_(and_how_many_O_each_has)": "Zn at 1.93 Å (3 O), Zn at 2.07 Å (4 O), Zn at 2.07 Å (4 O), Zn at 2.15 Å (4 O), Zn at 2.16 Å (4 O)", "Bader_charge_e": -1.29, "electron's_potential_energy_over_the_mean_at_O_eV": -0.53}, "trapped_electrons": {"of_the_highest_filled_level": "Zn with 2 O has 17% (and gains 0.53 e), Zn with 3 O has 14% (and gains 0.40 e), Zn with 3 O has 6% (and gains 0.16 e)", "closest_of_those_metals": "Zn–Zn at 2.47 Å, against 2.95 in the perfect film"}}, "search": "14 relaxations at neighbouring places, 16 NEBs and 15 saddles", "ionising": "It can give electrons to the conduction band. In r²SCAN the lowest such way found has its top 0.23 eV over the start. That is only an upper bound, and has no rate, since the band lies well over its true edge at this k-point. That way is lower than any hop that was found at this charge, so in r²SCAN it would probably ionise first.", "hops": [{"hop": "the vacancy moves", "saddles_on_the_way": 1, "film's_change": {"furthest_move": "O by 3.21 Å", "move_over_0.5_Å": "4 O and 1 Zn", "bonds_broken": "3 In–O and 5 Zn–O", "bonds_made": "1 In–O and 6 Zn–O"}, "saddle": {"its_unstable_mode_moves_most": "O", "moving_O's_metals": "Zn at 1.88 Å (3 O), In at 2.12 Å (5 O), Zn at 2.15 Å (4 O), Zn at 2.50 Å (4 O)", "atoms_within_3.5_Å_of_the_moving_O_xyz": "O 0.00 0.00 0.00; Zn -0.19 -1.68 0.83; In -1.32 1.66 -0.12; Zn 2.00 -0.62 -0.50; Zn 0.33 0.88 -2.32; O 0.51 2.31 -1.01; Zn -1.44 -1.56 -1.58; O 1.74 -1.66 1.18; O -2.55 -0.09 -0.89; O 2.97 0.76 0.54; Zn 1.99 2.46 0.33; Zn 0.67 -3.06 -1.25; In 2.39 -0.06 2.50", "imaginary_wavenumber_cm⁻¹": 117}, "end": {"trapped_electrons": {"of_the_highest_filled_level": "Zn with 3 O has 14% (and gains 0.39 e), In with 4 O has 11% (and gains 0.52 e), Zn with 3 O has 10% (and gains 0.27 e)", "closest_of_those_metals": "In–Zn at 2.75 Å, against 3.12 in the perfect film"}, "metals_about_the_emptied_site": "In2Zn2"}, "end_over_the_start_eV": {"r²SCAN": 0.31, "HSE06": 0.2, "DD-PBE0": 0.19, "HISS": 0.2, "HSE06, relaxed": 0.2}, "barrier_eV": {"r²SCAN": 2.26, "HSE06": 2.37, "DD-PBE0": 2.38, "HISS": 2.54, "HSE06, relaxed": 2.37}, "barrier's_range_across_methods": {"eV": 0.28, "percent_of_their_mean": 12}, "zero-point_change_eV": -0.01, "rates": {"100 °C": {"prefactor_THz": 28.0, "log10_of_the_rate_per_second": {"HSE06": -18.6, "DD-PBE0": -18.7, "HISS": -20.9, "HSE06, relaxed": -18.5}, "range_in_decades": 2.4}, "250 °C": {"prefactor_THz": 30.0, "log10_of_the_rate_per_second": {"HSE06": -9.4, "DD-PBE0": -9.5, "HISS": -11.0, "HSE06, relaxed": -9.3}, "range_in_decades": 1.7}, "400 °C": {"prefactor_THz": 30.0, "log10_of_the_rate_per_second": {"HSE06": -4.3, "DD-PBE0": -4.3, "HISS": -5.6, "HSE06, relaxed": -4.2}, "range_in_decades": 1.3}}, "notes": ["At the saddle, in r²SCAN, the highest filled level lies over the conduction edge or within 0.3 eV of it, so in a larger cell the band may take its electrons."]}], "notes": ["At the start, in r²SCAN, the highest filled level lies over the conduction edge or within 0.3 eV of it, so in a larger cell the band may take its electrons."]}], "note_on_the_runs": "A run of rough relaxations has up to four, with the time of all and the steps of the longest.", "run_times": ["rough r²SCAN relaxations of a search, in our DFT code, 11 runs (155 atoms): 107 to 2,672 s each on 4 vCPUs (AMD EPYC, Intel Xeon).", "rough r²SCAN bands, with their saddles and descents, in our DFT code, 42 runs (155 atoms): 142 to 3,991 s each on 8 vCPUs (AMD EPYC, Intel Xeon).", "rough r²SCAN bands, with their saddles and descents, in our DFT code, 32 runs (155 atoms): 172 to 2,404 s each on 4 vCPUs (AMD EPYC, Intel Xeon).", "a rough r²SCAN saddle and its descents, in our DFT code, 3 runs (155 atoms): 204 to 409 s each on 4 vCPUs (AMD EPYC 9755).", "r²SCAN saddle search and single point, in our DFT code, 6 runs (155 atoms): 204 to 799 s each on 8 vCPUs (AMD EPYC, Intel Xeon).", "single points in HSE06, DD-PBE0, HISS, with the search for lower states, in our DFT code, 10 runs (155 atoms): 35 to 88 s each on one H100.", "HSE06 saddle search and single point, in our DFT code, 5 runs (155 atoms): 30 to 47 s each on one H100.", "r²SCAN relaxation and single point, in our DFT code, 5 runs (155 atoms): 127 to 540 s each on 8 vCPUs (AMD EPYC, AMD EPYC 9755, Intel Xeon).", "HSE06 relaxation and single point, in our DFT code, 5 runs (155 atoms): 19 to 33 s each on one H100.", "the whole cell's rough r²SCAN force constants, by finite differences, in our DFT code, 10 runs (155 atoms): 145 to 200 s each on one H100.", "single points in r²SCAN, HSE06, DD-PBE0, HISS, with the search for lower states, in our DFT code, 5 runs (155 atoms): 39 to 47 s each on one H100."]}